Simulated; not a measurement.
{"reaction": "Cu(hfac)(vtms) + HCl → Cu(vtms)Cl + Hhfac", "what": "Protolysis in the gas: the Cl of HCl takes the place of hfac on Cu, and that leaves with its H.", "abbreviations": {"vtms": "vinyltrimethylsilane, SiC5H12", "Hhfac": "hexafluoroacetylacetone (enol), C5H2O2F6", "hfac": "hexafluoroacetylacetonate, C5HO2F6"}, "about": "One reaction of two uncharged molecules in the gas. The first is a precursor for atomic layer or chemical vapour deposition, a fragment of one or the product of its earlier exchanges, and the other a co-reactant, etchant, by-product or radical that it may meet. Such reactions run where doses overlap, and are only analogues of those on a surface. The reaction was listed by rule, so the same pair may react faster in another way, and its molecules may never have been made. Each is taken as a monomer, though some, such as BH3 and many of Al's, dimerise. Formulas show which atoms are joined, and no multiple bonds.", "method": {"program": "PySCF 2.15.1, in Gaussian basis sets with density fitting. Elements beyond Kr have scalar-relativistic core potentials, and lighter ones no relativity.", "search": "The learned potential OrbMol-v2 searched each molecule's shapes, conformers and spins. It sought the path from random guesses with the bonds half made, and by drawing the free molecules together, and followed each saddle down on both sides. Isomers of one complex are taken to interconvert freely.", "structures": "The lowest few forms of each molecule and the lowest path's saddles were relaxed in ωB97X-D3(BJ), in def2-TZVP with def2-SVP on C and H. So were that path's intermediates, and the reactants' complex and the deepest one where the potential binds them by over 34 kJ/mol, in one whole spin. That functional also gave the harmonic vibrations (by finite differences), the dipoles, the Mayer bond orders and the Hirshfeld charges, whose free atoms are spherical, spin-restricted Hartree–Fock ones.", "energies": "Single points on those structures in def2-TZVPD, with no counterpoise correction. ωB97M-V is the main method, and each molecule has the spin that is lowest in it. Open shells are unrestricted, and so is a singlet saddle, pair's complex or molecule with a partly filled d shell, where ωB97X-D3(BJ) finds that lower. Those states were tested for stability only in that functional, from which the others start. The d⁰ molecules of Cr, Ru and Os were tested too, unless a doubt says otherwise, but are taken as open shells only where all four functionals prefer that by 8 kJ/mol or more, since exact exchange favours it. Other singlet molecules are restricted and untested. r²SCAN has no exact exchange, and usually puts barriers too low. Spin–orbit coupling is left out, but for the levels of free O, OH and halogen atoms, which are from separate first-order PBE0 runs in our DFT code.", "thermal_terms": "Ideal gases at 1 bar, of rigid rotors with unscaled harmonic vibrations, each in one conformer. The entropy of modes under about 100 cm⁻¹ is damped by Grimme's formula. All the methods share these terms.", "rates": "Transition-state theory from the free reactants over each saddle, with Eckart's tunnelling. That is in series with their meeting, as hard spheres 5 Å across, and with the products' parting, by detailed balance with such a meeting (or for a single product, with its falling apart at kT/h). They're forward rates, in the limit of high pressure, with any complex in a steady state. An error of 10 kJ/mol changes one eightfold at 300 °C. The shared entropies' error can be tenfold too, and isn't in the spread."}, "known_errors": ["Against measurements on small molecules, ωB97M-V missed three of our five marks. Its reaction enthalpies are off by 7 kJ/mol on average (8%) in 27 cases with no transition metal, which passed, and by 20 (24%) in 14 with one, which missed. Its 16 rates of abstraction are off threefold on average, which passed. Its 12 other rates are off twentyfold, and their changes between like cases by 106%, which missed. The worst are its only two of transition metals: Ti(NMe2)4 with NH3 is ten million times too slow, for no known reason, and Fe(CO)4 with H2, which changes spin, 20,000 times too fast. Its 20 activation energies are off by 7 kJ/mol (42%), which missed. In that order CCSD(T), which lacks that Ti case, is off by 6%, 16%, elevenfold, eightfold and 21%. Four more cases have no calculated rate. Nearly all the rates are of silanes and germanes, and none is of Mo, W, Ru, Rh or Ir, nor of an exchange between centres, a silylation, an addition to an oxo or a transfer of O.", "In 47 random cases with a rate, most of them small, a separate search from other random starts gave one over ten times higher in 1 (2%), by 300,000 times, and over ten times lower in 2.", "DFT refines only the potential's lowest saddle for a stage, unless that fails. "], "molecules": {"Cu(hfac)(vtms)": {"spin": "singlet", "reacting_bonds": ["Cu–O 1.97 Å, order 0.43; summed over that group's 2 donor atoms, 0.84"], "charges_e": ["Cu +0.46"], "dipole_D": 4.08, "symmetry_number": 1}, "HCl": {"spin": "singlet", "reacting_bonds": ["H–Cl 1.28 Å, order 0.99"], "dipole_D": 1.26, "symmetry_number": 1}, "Cu(vtms)Cl": {"spin": "singlet", "reacting_bonds": ["Cu–Cl 2.10 Å, order 0.94"], "charges_e": ["Cu +0.36"], "dipole_D": 6.47, "symmetry_number": 1}, "Hhfac": {"spin": "singlet", "reacting_bonds": ["H–O 0.99 Å, order 0.88"], "dipole_D": 0.63, "symmetry_number": 1}}, "reaction_enthalpy_at_298_K_kJ_mol": {"ωB97M-V": 16.7, "PW6B95-D3(BJ)": 16.0, "PBE0-D3(BJ)": 13.9, "r²SCAN-D4": 30.1, "range": "16.2 kJ/mol, 84% of their mean size", "signs": "agree"}, "of_which_zero_point_kJ_mol": 12.6, "reaction_entropy_at_298_K_J_mol_K": 51.0, "ωB97M-V_reaction_free_energy_at_1_bar_kJ_mol": {"100 °C": -2.9, "200 °C": -8.5, "300 °C": -14.0, "400 °C": -19.5}, "paths": [{"whole_spin": "singlet", "tries": 208, "path": "The lowest found. A lower one may exist.", "stages": [{"saddle_between": "the reactants' complex and the products' complex, by descents on the potential, whose saddle is like this one", "imaginary_mode_cm-1": "160i", "enthalpy_over_the_free_reactants_at_298_K_kJ_mol": {"ωB97M-V": 0.8, "PW6B95-D3(BJ)": 0.2, "PBE0-D3(BJ)": -5.9, "r²SCAN-D4": -1.9, "range": "6.7 kJ/mol, of values near zero", "signs": "too near zero to tell"}, "of_which_zero_point_kJ_mol": 0.9, "entropy_at_298_K_J_mol_K": -155.4, "parting": ["Cu–O 1.98 Å, order 0.38; summed over that group's 2 donor atoms, 0.46", "H–Cl 1.40 Å, order 0.73"], "forming": ["Cu–Cl 2.41 Å, order 0.42", "H–O 1.42 Å, order 0.20"], "charge_on_the_first_reactants_atoms_e": 0.05, "structure_Å": "Cu 0.00 0.00 0.00; C -1.64 -0.49 -1.14; H -2.50 -0.44 -0.47; H -1.39 -1.49 -1.53; C -1.04 0.64 -1.65; H -1.45 1.61 -1.34; Si 0.20 0.63 -3.08; C 1.69 1.65 -2.63; H 2.34 1.12 -1.92; H 1.41 2.61 -2.19; H 2.29 1.85 -3.53; C -0.68 1.39 -4.55; H -0.02 1.41 -5.43; H -1.59 0.83 -4.81; H -0.98 2.43 -4.33; C 0.68 -1.14 -3.44; H 1.15 -1.62 -2.57; H -0.19 -1.75 -3.76; H 1.41 -1.16 -4.27; O 2.13 -1.41 -0.23; C 3.25 -0.83 -0.08; C 3.53 0.40 0.50; H 4.57 0.69 0.60; C 2.54 1.34 0.87; O 1.31 1.28 0.76; C 3.03 2.71 1.42; F 2.84 3.66 0.49; F 2.34 3.05 2.51; F 4.33 2.71 1.74; C 4.42 -1.64 -0.70; F 4.44 -2.89 -0.21; F 4.25 -1.72 -2.03; F 5.62 -1.09 -0.47; Cl 0.14 -1.68 1.71; H 1.25 -1.66 0.86"}], "lowest_complexes_found": [{"what": "the products' complex", "enthalpy_over_the_free_reactants_at_298_K_kJ_mol": {"ωB97M-V": -23.8, "PW6B95-D3(BJ)": -22.6, "PBE0-D3(BJ)": -26.4, "r²SCAN-D4": -18.6, "range": "7.8 kJ/mol, 34% of their mean size", "signs": "agree"}, "entropy_at_298_K_J_mol_K": -134.5, "parting": ["Cu–O 2.14 Å, order 0.21", "H–Cl 2.05 Å, order 0.19"], "forming": ["Cu–Cl 2.19 Å, order 0.70", "H–O 1.00 Å, order 0.82"], "charge_on_the_first_reactants_atoms_e": 0.24}]}], "rates": {"°C": [100, 200, 300, 400], "log10_rate_constant_cm3_per_molecule_and_s": {"ωB97M-V": [-14.7, -14.5, -14.4, -14.3], "PW6B95-D3(BJ)": [-14.6, -14.5, -14.4, -14.3], "PBE0-D3(BJ)": [-13.8, -13.8, -13.8, -13.8], "r²SCAN-D4": [-14.3, -14.3, -14.2, -14.1], "range": [0.9, 0.7, 0.6, 0.5]}, "ωB97M-V_log10_chance_per_collision": [-5.3, -5.2, -5.1, -5.0], "ωB97M-V_limited_at_300_°C_by": "a saddle", "ωB97M-V_tunnelling_factor_at_the_highest_saddle": [1.0, 1.0, 1.0, 1.0]}, "run_times": ["search over shapes, conformers and spins, with the learned potential OrbMol-v2 (33 atoms): 151 s on 16 vCPUs (AMD EPYC).", "ωB97X-D3(BJ) relaxations and vibrations, and single points in four functionals, in PySCF (33 atoms): 8,057 s on 32 vCPUs (AMD EPYC).", "search over shapes, conformers and spins, with the learned potential OrbMol-v2, 3 runs (2 to 20 atoms): 10 to 88 s each on 4 vCPUs (AMD EPYC).", "ωB97X-D3(BJ) relaxations and vibrations, and single points in four functionals, in PySCF (2 atoms): 8 s on 4 vCPUs (AMD EPYC).", "ωB97X-D3(BJ) relaxations and vibrations, and single points in four functionals, in PySCF (20 atoms): 1,359 s on 8 vCPUs (AMD EPYC).", "ωB97X-D3(BJ) relaxations and vibrations, and single points in four functionals, in PySCF (15 atoms): 933 s on 16 vCPUs (Intel Xeon).", "search for a reaction's path, with the learned potential OrbMol-v2, 2 runs (35 atoms): 1,982 to 2,326 s each on 16 vCPUs (AMD EPYC, Intel Xeon).", "ωB97X-D3(BJ) saddle search and vibrations, and single points in four functionals, in PySCF (35 atoms): 10,924 s on 32 vCPUs (AMD EPYC).", "ωB97X-D3(BJ) relaxation of a complex, its vibrations, and single points in four functionals, in PySCF (35 atoms): 9,751 s on 32 vCPUs (AMD EPYC)."]}